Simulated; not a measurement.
{"property": "nucleation of a metal on a surface: a small cluster, flat against heaped", "metal": "Ta", "atoms": 3, "substrate": "Cu(100)", "series": ["Ta clusters on Cu(100), by the number of atoms", "Clusters of 3 atoms on Cu(100), by the metal", "Clusters of 3 Ta atoms, by the substrate"], "slab": "The slab was cut from the bulk crystal, and its lowest 32 atoms are held. Its cell has 80 atoms.", "method": "Plane-wave PAW DFT, with a dipole correction, a 3×3 k-mesh and 0.15 eV of Gaussian smearing, from which the energies are extrapolated to none. r²SCAN+rVV10 (cutoff 450 eV) chose the structures. RPBE (420 eV) and PBEsol (420 eV) relaxed those again wherever they give a value, with no wider search. Each of these has its own lattice constant. In the DFT code each final energy had a search for lower electronic states with collinear spins, which doesn't try every magnetic order. There is no spin–orbit, zero-point or thermal term, and no vibrations were calculated. The free atom is in each method's lowest state, which needn't be the real atom's.", "search": "The learned potentials PET-MAD-S v1.6.0 and PET-OMat-S v1.0.0 (with D3) relaxed 200 random, grown and altered starts, and any that split or came within 4.3 Å of its periodic image was dropped. r²SCAN+rVV10 at 450 eV on a 2×2 k-mesh shifted off Γ began to relax 2 of their low structures, and went on with 1, of which 1 had the full settings. A potential also chose some of the relaxations' steps, but every structure here ends on DFT's own forces (at most 0.06 eV/Å, or 0.08 in the other relaxed methods).", "definitions": "A cluster is heaped if an atom sits on top of others, or stands over 1.2 Å above one and clearly further from the slab, so an upright one counts. Any other is called flat, and can be tilted, puckered or even three-dimensional. Either may be a saddle. One under which a bond of the slab has parted counts apart, as reacted. Reactions, alloying and defects weren't searched for. But for their difference, the energies are of the lower of flat and heaped, and a positive binding is a gain.", "known_errors": "This method missed our own marks against measurements. In r²SCAN+rVV10, dimers' binding on metals had a median error of 47% (0.09 eV; always guessing the measured median gives 34%), too strong in 6 of 14, with the right sign in 10 of 11 changes over 0.1 eV. Lone atoms' binding, nearly all on metals, had a median error of 26% (0.53 eV; always guessing the measured median gives 15%), too strong in 21 of 26, with the right sign in 48 of 62 changes over 0.1 eV. Whether the flat cluster of six is the lower gave the observed wetting in 50 of 59 pairs, and wrongly said 'wets' in 9 and 'does not wet' in 0, while guessing that metals alone are wetted gets 50. No nitride, silica or passivated face was among these. A search of twice the effort from another seed, on 25 random pairs of this sort, ended over 0.1 eV lower for 8 of 129 structures and as much higher for 1 (by at most 1.2 eV, or 11% of that one's binding against free atoms). It found 6 forms that the first hadn't, and missed 3. With a denser mesh (and a metal one layer thicker) or a wider sheet, the binding per atom of 12 clusters of four against free atoms moved by at most 0.09 eV (2%). Heaped less flat moved by at most 0.11 eV (10% of its mean size), but for one case whose new search missed the lowest heap, by 2.0 eV.", "energies_eV": {"binding per atom, against lone adatoms": {"r²SCAN+rVV10": 1.53, "RPBE": 1.58, "PBEsol": 1.56}, "binding of the last atom, against a lone adatom": {"r²SCAN+rVV10": 2.44, "RPBE": 2.49, "PBEsol": 2.48}, "energy per atom over the bulk metal": {"r²SCAN+rVV10": 2.17, "RPBE": 2.08, "PBEsol": 2.11}, "binding per atom, against free atoms": {"r²SCAN+rVV10": 6.13, "RPBE": 5.39, "PBEsol": 6.82}}, "agreement_on_the_sign": {"binding per atom, against lone adatoms": "all 3 methods agree"}, "forms_not_found": {"heaped": "The potentials' search gave no heaped structure, so DFT tried none."}, "structures_in_r²SCAN+rVV10": {"surface_cell_ang": [[10.07, 0.0], [0.0, 10.07]], "flat": {"shape": "planar", "raised_atoms": 0, "distances_between_neighbours_ang": [2.51, 2.51, 2.68], "each_atom's_nearest_in_the_slab_ang": ["Cu 2.57, Cu 2.60, Cu 2.60", "Cu 2.49, Cu 2.58, Cu 2.67, Cu 2.83", "Cu 2.49, Cu 2.58, Cu 2.67, Cu 2.83"], "heights_over_the_clean_slab's_highest_atom_but_H_ang": [1.94, 1.89, 1.89], "largest_move_of_a_slab_atom_but_H_ang": 0.21, "bader_charge_e": 1.25, "atoms'_Hirshfeld_moments_muB": [0.2, 0.1, 0.1], "moment_of_the_cell_muB": 0.5, "work_function_eV": 3.69, "binding_within_the_cluster_lifted_off_and_frozen_eV": 8.99, "binding_of_that_frozen_cluster_to_the_slab_eV": 9.41, "distance_to_its_periodic_image_ang": 7.6, "atoms_from_its_middle_ang": ["Ta 1.00 1.00 0.04", "Ta 0.45 -1.45 -0.02", "Ta -1.45 0.45 -0.02"], "nearest_slab_atoms_ang": ["Cu -0.45 -0.45 -2.12", "Cu 2.16 2.16 -1.94", "Cu -0.47 -2.96 -1.90", "Cu -2.96 -0.47 -1.90", "Cu 2.15 -0.42 -1.81", "Cu -0.42 2.15 -1.81", "Cu -2.91 2.05 -1.83", "Cu 2.05 -2.91 -1.83"]}}, "lone_adatom": {"binding_against_the_free_atom_eV": {"r²SCAN+rVV10": 4.6, "RPBE": 3.81, "PBEsol": 5.26}, "in_r²SCAN+rVV10": {"each_atom's_nearest_in_the_slab_ang": ["Cu 2.45, Cu 2.45, Cu 2.45, Cu 2.45"], "heights_over_the_clean_slab's_highest_atom_but_H_ang": [1.65], "largest_move_of_a_slab_atom_but_H_ang": 0.08, "bader_charge_e": 0.67, "atoms'_Hirshfeld_moments_muB": [1.3], "moment_of_the_cell_muB": 1.7, "work_function_eV": 3.97}}, "free_atom's_unpaired_electrons": {"r²SCAN+rVV10": 3.0, "RPBE": 3.0, "PBEsol": 3.0}, "bulk_metal_cohesive_energy_eV": {"r²SCAN+rVV10": 8.31, "RPBE": 7.48, "PBEsol": 8.93}, "clean_slab_in_r²SCAN+rVV10": {"work_function_eV": 4.6}, "other_runs": "Those of the lone adatom, the clean slab and the other references are in this pair's record of two atoms, and each smaller cluster's in its own.", "run_times": ["search for a cluster's structures on the learned potential PET-MAD-S v1.6.0 (83 atoms): 361 s on 8 vCPUs (Intel Xeon).", "search for a cluster's structures on the learned potential PET-OMat-S v1.0.0 (83 atoms): 343 s on 8 vCPUs (AMD EPYC).", "r²SCAN+rVV10 points of a first look at a cluster (first steps chosen on PET-MAD-S v1.6.0, corrected to them), in the DFT code (83 atoms): 98 s on 8 vCPUs (AMD EPYC).", "r²SCAN+rVV10 points of a first look at a cluster (first steps chosen on PET-OMat-S v1.0.0, corrected to them), in the DFT code (83 atoms): 95 s on 8 vCPUs (AMD EPYC).", "r²SCAN+rVV10 points that relax a cluster, with the search for lower states (first steps chosen on PET-MAD-S v1.6.0, corrected to them), in the DFT code (83 atoms): 1,213 s on 16 vCPUs (AMD EPYC).", "RPBE points that relax a cluster, with the search for lower states (first steps chosen on PET-MAD-S v1.6.0, corrected to them), in the DFT code (83 atoms): 599 s on 16 vCPUs (AMD EPYC).", "PBEsol points that relax a cluster, with the search for lower states (first steps chosen on PET-MAD-S v1.6.0, corrected to them), in the DFT code (83 atoms): 552 s on 16 vCPUs (Intel Xeon).", "r²SCAN+rVV10 single points of a cluster lifted off its slab, with the search for lower states, in the DFT code (3 atoms): 155 s on 8 vCPUs (AMD EPYC)."]}